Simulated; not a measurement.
{"formula": "Mn4P6N12S", "space_group": "I-43m", "property": "effective masses", "method": {"name": "r²SCAN without spin–orbit coupling or phonons, as the bare bands' conductivity masses, averaged over each edge's carriers at 300 K", "program": "The DFT code and BoltzTraP2 26.3.1", "known_error": "We have no test on magnets or on bands as narrow as its electrons', whose masses depend strongly on the functional, and whose real carriers often hop as small polarons."}, "notes": ["The distance to the next band is the least at one k-point, among the states within 0.1 eV of the edge.", "The masses are averaged over magnetic domains.", "The moments are held in their order, which a real crystal may have lost at 300 K. Another order, even of nearly the same energy, can halve or double a heavy mass.", "The remaining notes are on the crystal's structure and ground state.", "r²SCAN can choose the wrong magnetic order, or give one to a crystal that really has none."], "caution": "The crystal's structure or ground state is in some doubt; see the notes after the results.", "values": {"electron_mass_mₑ": 6.3, "electron_density_of_states_mass_mₑ": 4.7, "effective_density_of_conduction_states_at_300_K_per_cm3": 2.6e+20, "conduction_bottom_at": "Γ", "distance_to_the_next_conduction_band_of_its_spin_eV": 0.07, "hole_mass_mₑ": 2.5, "hole_density_of_states_mass_mₑ": 3.8, "effective_density_of_valence_states_at_300_K_per_cm3": 1.9e+20, "valence_top_at": "Γ", "distance_to_the_next_valence_band_of_its_spin_eV": 0.02}, "structure": {"cell": {"a": 8.31}, "sites": [["Mn", "8c", 0.1669, 0.1669, 0.1669], ["P", "12d", 0.25, 0.5, 0], ["N", "24g", 0.1424, 0.1424, 0.4182], ["S", "2a", 0, 0, 0]], "relaxed_in": "r²SCAN", "starting_structure": "a guess, made by putting other elements into another crystal's structure, and relaxing or resizing it with learned potentials"}, "ground_state": {"method": "r²SCAN", "program": "dft", "energy_above_hull_meV_per_atom": 0, "magnetic_order": "antiferromagnetic"}, "notes_on_the_results": {"notes": ["The remaining notes are on the crystal's structure and ground state.", "Without a U, the gap in r²SCAN of a compound with moments on an open d shell can be several times too narrow."]}, "run_times": {"this_property": ["r²SCAN single point with band energies, 5 runs (23 atoms, 192 k-points, spin-polarised): from 33 s (bands at 44 k-points) to 2.0 min (bands at 320 k-points) on 16 vCPUs (AMD EPYC), summing to 7.6 min.", "BoltzTraP2, band interpolation and Boltzmann transport (23 atoms, 18 bands, 516 irreducible k-points): 5 s on 4 vCPUs (AMD EPYC).", "Together these used 2.0 vCPU-hours."]}}